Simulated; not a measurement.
{"series": "Adsorption of SiH4 on wurtzite ZnO(10-10), beyond DFT", "what_changes": "how the surface is ended", "about": "These values are gathered from the members' own records, and the series may have further members that aren't given here. A pair of members is compared in the methods that have both. The methods disagree on it if two put it in opposite orders, each by more than any stated margin, and it's otherwise too close to tell if one is within that margin. Signs are counted likewise. A percentage is null where the mean size is within the margin. Agreement between methods doesn't show that they're right.", "quantities": [{"quantity": "adsorption energy, in eV", "methods_and_checks": ["Plane-wave PAW DFT, with one adsorbate in a periodic slab's cell. A learned potential proposed the poses, r²SCAN+rVV10 relaxed the best, and the other functionals took its lowest structure, which they relaxed again on metals and left as it was elsewhere, so another form may be lower in them. Each value is for the lowest structure found in which the adsorbate stays whole, counted from the clean slab and the free adsorbate, and is negative for binding. A member that reacted in every start, or in effect in its lowest structure, is missing. Reactions weren't searched for and no barrier was calculated, so a member with no remark on a lower product may be only metastable too. Members can also differ in their cell, as each one's coverage shows, and unlike surfaces in their slab's thickness and in how fully they're ended. The methods beyond DFT are single points on r²SCAN+rVV10's structures. The RPA takes the whole slab and PBEsol's orbitals, and rSE adds renormalised single excitations. A CCSD(T)-corrected value is RPA+rSE's on the slab, or failing that r²SCAN+rVV10's, plus CCSD(T)'s difference from it on a capped cluster."], "members": [{"member": "bare wurtzite ZnO(10-10)", "note": "0.7 per nm²; H partly bonded to the surface's Zn at 1.88 Å; the search also met a lower product of a reaction, at -1.67 eV in r²SCAN+rVV10; in r²SCAN+rVV10 its class is unchecked against measurements; in RPA+rSE its class is unchecked against measurements", "RPA+rSE": -0.47, "RPA": -0.31, "r²SCAN+rVV10": -0.53, "rev-vdW-DF2": -0.44, "RPBE-D3": -0.53, "HSE06-D3": -0.56, "ωB97M-V": -0.5}, {"member": "fluorinated wurtzite ZnO(10-10), with 11.9 F per nm²", "note": "0.7 per nm²; H partly bonded to the surface's Zn at 2.08 Å; counted from a metastable form of the clean slab; in r²SCAN+rVV10 its class is unchecked against measurements; in RPA+rSE its class is unchecked against measurements; a value beyond DFT has a doubt", "RPA+rSE": -0.31, "RPA": -0.15, "r²SCAN+rVV10": -0.37, "rev-vdW-DF2": -0.24, "RPBE-D3": -0.26, "HSE06-D3": -0.34, "ωB97M-V": -0.33}, {"member": "hydroxylated wurtzite ZnO(10-10), with 3.0 terminal OH, 3.0 bridging OH and 3.0 H₂O per nm²", "note": "0.7 per nm²; no bond to the surface; in r²SCAN+rVV10 its class is unchecked against measurements; in RPA+rSE its class is unchecked against measurements", "RPA+rSE": -0.28, "RPA": -0.17, "r²SCAN+rVV10": -0.32, "rev-vdW-DF2": -0.25, "RPBE-D3": -0.32, "HSE06-D3": -0.34, "ωB97M-V": -0.32}], "agreement": {"margin": 0.05, "all methods": {"on_each_member's_sign": {"agree": 3, "disagree": 0}, "on_each_pair's_order": {"agree": 2, "disagree": 0, "too_close_to_tell": 1}}, "RPA against RPA+rSE": {"on_each_member's_sign": {"agree": 3, "disagree": 0}, "on_each_pair's_order": {"agree": 2, "disagree": 0, "too_close_to_tell": 1}, "mean_difference": 0.143, "mean_absolute_difference_as_percent_of_the_mean_size": 40.6, "mean_absolute_difference_in_changes_between_members_as_percent_of_their_mean_size": 26.3}, "r²SCAN+rVV10 against RPA+rSE": {"on_each_member's_sign": {"agree": 3, "disagree": 0}, "on_each_pair's_order": {"agree": 2, "disagree": 0, "too_close_to_tell": 1}, "mean_difference": -0.0533, "mean_absolute_difference_as_percent_of_the_mean_size": 15.1, "mean_absolute_difference_in_changes_between_members_as_percent_of_their_mean_size": 10.5}, "rev-vdW-DF2 against RPA+rSE": {"on_each_member's_sign": {"agree": 3, "disagree": 0}, "on_each_pair's_order": {"agree": 2, "disagree": 0, "too_close_to_tell": 1}, "mean_difference": 0.0433, "mean_absolute_difference_as_percent_of_the_mean_size": 12.3, "mean_absolute_difference_in_changes_between_members_as_percent_of_their_mean_size": 21.1}, "RPBE-D3 against RPA+rSE": {"on_each_member's_sign": {"agree": 3, "disagree": 0}, "on_each_pair's_order": {"agree": 2, "disagree": 0, "too_close_to_tell": 1}, "mean_difference": -0.0167, "mean_absolute_difference_as_percent_of_the_mean_size": 14.2, "mean_absolute_difference_in_changes_between_members_as_percent_of_their_mean_size": 57.9}, "HSE06-D3 against RPA+rSE": {"on_each_member's_sign": {"agree": 3, "disagree": 0}, "on_each_pair's_order": {"agree": 2, "disagree": 0, "too_close_to_tell": 1}, "mean_difference": -0.06, "mean_absolute_difference_as_percent_of_the_mean_size": 17.0, "mean_absolute_difference_in_changes_between_members_as_percent_of_their_mean_size": 31.6}, "ωB97M-V against RPA+rSE": {"on_each_member's_sign": {"agree": 3, "disagree": 0}, "on_each_pair's_order": {"agree": 2, "disagree": 0, "too_close_to_tell": 1}, "mean_difference": -0.03, "mean_absolute_difference_as_percent_of_the_mean_size": 8.5, "mean_absolute_difference_in_changes_between_members_as_percent_of_their_mean_size": 10.5}}}]}